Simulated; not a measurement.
{"formula": "Fr3Hg2F9", "space_group": "P-3m1", "property": "effective masses", "method": {"name": "r²SCAN without spin–orbit coupling or phonons, as the bare bands' conductivity masses, averaged over each edge's carriers at 300 K", "program": "The DFT code and BoltzTraP2 26.3.1"}, "notes": ["A carrier's mass is the harmonic mean over directions.", "The distance to the next band is the least at one k-point, among the states within 0.1 eV of the edge.", "The masses are averaged over magnetic domains.", "The moments are held in their order, which a real crystal may have lost at 300 K. Another order, even of nearly the same energy, can halve or double a heavy mass.", "The remaining notes are on the crystal's structure and ground state.", "Nearly all the compounds of Fr from which the hull is built are copies of like elements' compounds, so a missing competing phase is likelier than usual.", "r²SCAN can choose the wrong magnetic order, or give one to a crystal that really has none."], "caution": "Some of these results are doubtful; see the notes after them.", "structure": {"cell": {"a": 6.481, "c": 8.183}, "sites": [["Fr", "1a", 0, 0, 0], ["Fr", "2d", "1/3", "2/3", 0.3649], ["Hg", "2d", "1/3", "2/3", 0.8504], ["F", "3e", 0.5, 0, 0], ["F", "6i", 0.1779, 0.8221, 0.7025]], "relaxed_in": "r²SCAN", "starting_structure": "a guess, made by putting other elements into another crystal's structure, with its cell estimated from like compounds, by learned potentials and a fit to DFT's volumes"}, "values": {"electron_mass_mₑ": 2.5, "electron_masses_by_direction_mₑ": {"in the ab plane": 1.7, "along c": 28}, "electron_density_of_states_mass_mₑ": 2.6, "effective_density_of_conduction_states_at_300_K_per_cm3": 1.1e+20, "distance_to_the_next_conduction_band_of_its_spin_eV": 0.14, "hole_mass_mₑ": 3.3, "hole_masses_by_direction_mₑ": {"in the ab plane": 2.3, "along c": 23}, "hole_density_of_states_mass_mₑ": 4.4, "effective_density_of_valence_states_at_300_K_per_cm3": 2.3e+20, "distance_to_the_next_valence_band_of_its_spin_eV": 0.01}, "ground_state": {"method": "r²SCAN", "program": "dft", "energy_above_hull_meV_per_atom": 32, "magnetic_order": "antiferromagnetic"}, "notes_on_the_results": {"notes": ["The gap of these bands, 0.20 eV, is well under HSE06's, 0.47, so their edges may be other states than the real ones, or have other shapes.", "The magnetic cell is twice as large as the crystal's primitive cell. That folds the bands, so the next band can be the same one, brought from another wavevector.", "The remaining notes are on the crystal's structure and ground state.", "In its magnetic order, a distortion strains the crystal by up to 1.2% and shifts atoms by up to 0.02 Å, which is averaged out in the structure that is given.", "The ground state's band edges weren't searched for again with spin–orbit coupling, so its gap with that may be too wide.", "In r²SCAN, a gap as narrow as this crystal's is often half the real one, or less."], "on_the_method": {"known_error": "We have no test on magnets or on bands as narrow as its holes', whose masses depend strongly on the functional, and whose real carriers often hop as small polarons."}}, "run_times": {"this_property": ["r²SCAN single point with band energies, 7 runs (28 atoms, 192 k-points, spin-polarised): from 2.5 min (bands at 30 k-points) to 12 min (bands at 208 k-points) on 16 vCPUs, summing to 39 min.", "BoltzTraP2, band interpolation and Boltzmann transport (28 atoms, 10 bands, 461 irreducible k-points): 3 s on 4 vCPUs (AMD EPYC).", "Together these used 11 vCPU-hours."]}}